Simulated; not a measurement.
{"material": "R32 Ni₃Se₂(10-11) on P6₃/mmc BN(0001)", "family": "metals on semiconductors and insulators", "design": {"substrate": "BN", "film": "Ni3Se2", "fit": 1}, "method": "One abrupt interface between two stoichiometric slabs in vacuum, at 0 K, with the film strained to the substrate. Indices are on the axes of each space group's standard setting. Each crystal was relaxed beforehand in r²SCAN+rVV10 in VASP. The learned potential PET-MAD ranked its faces and endings, and with D3 chose the arrangement, and but for magnetic metals and some other magnets set the film's thinning and inner displacements and each slab's far face, which DFT holds as they are. r²SCAN+rVV10 in our DFT code (PAW, 480 eV, dipole correction) relaxed up to 6 Å on each side of the interface, and the same atoms of each slab alone, for up to three pairs of endings. The values are those of the pair with the highest work of separation less the cost of its two cuts, which is the potential's less what the bare slabs gain in DFT. Band edges are those of the unstrained bulk crystals in HSE06, plus any spin–orbit shift from r²SCAN in VASP, lined up by the atoms' potentials in each slab's middle, and followed to the interface along any field there.", "check_against_measurements": {"summary": "The barriers were compared with published measurements on 249 pairs, whatever face was measured and with a pair's two barriers related by its measured gap, and were 0.45 eV off for electrons and 0.53 for holes (root mean square), with the largest misses on wide gaps. Their differences between two substrates under one metal beat predicting none, though for electrons only narrowly without the gaps of over 5 eV, but those between two metals on one substrate didn't: they were 0.44 eV off against 0.38, though 70% of those measured at 0.2 eV or more had the right sign. The works were compared with those of 62 pairs, mostly from liquid drops on ceramics or glass and then raised by 28% (the median by which the solid metals' calculated surface energies exceed their liquids' measured surface tensions), and were 0.76 J/m² too high on average, most of all on nitrides, SiC and diamond, and their differences were worse than predicting none (1.04 against 0.54 J/m²). The dipole is unchecked. Where two metals' barriers were calculated to differ by 0.65 eV or more, the measured difference was typically a third of that, so a ranking of metals is the calculation's, and may not hold in real contacts. The 25 electron barriers that were calculated at 0.6 eV or less, with 1.5 eV or more for holes, were 0.5 eV too low on average. About a fifth of the library was added after this comparison: most of its magnets, ordered alloys and semimetals, every crystal of over 24 atoms, and those with Pr, Nd or a noble gas. Eleven electron barriers with those metals, seven of them Cr's, were then 0.77 eV off, or 0.43 without Cr on BN, which was 2.2 eV too low. Three more were stopped unfinished.", "properties": {"electron barrier": {"bar": "missed, with an error in a change of substrate of 0.63 eV, against a bar of 0.40 and 1.31 for predicting no change", "least_change_taken_as_resolved": "0.65 eV"}, "hole barrier": {"bar": "missed, with an error in a change of substrate of 0.80 eV, against a bar of 0.40 and 1.71 for predicting no change", "least_change_taken_as_resolved": "0.8 eV"}}, "failed": {"a barrier's change between two metals on one substrate": "an error of 0.44 eV, against a bar of 0.40 and 0.38 for predicting no change", "work of separation": "an error in a change of 1.04 J/m², against a bar of 0.45 and 0.54 for predicting no change"}}, "known_limit": "Against measurements of liquid metals on crystals with a gap, this method's works of separation did worse than predicting no change. They are those of ideal, clean faces, and can be many times the measured ones, above all on diamond, SiC and nitrides.", "warnings": ["Nothing tests how far the two crystals would react in time, or whether this interface could be grown. Other faces, endings or oxygen contents can give very different values."], "substrate": {"formula": "BN", "space_group": "P6_3/mmc", "lattice_lengths_A": [2.502, 2.502, 6.471], "face": "(0001)", "cells_in_the_ending": 1, "outer_planes_before_relaxing": "BN, BN at 3.2 Å", "on_the_relaxed_bare_face": "each element's outermost atom lies at a depth of 0.0 Å for B and 0.0 Å for N", "hse06_gap_eV": 5.52, "r2scan_rvv10_gap_without_spin_orbit_coupling_eV": 4.72, "spin_orbit_coupling_included": false, "bare_ionisation_energy_eV": 6.58, "bare_electron_affinity_eV": 1.06}, "film": {"formula": "Ni3Se2", "space_group": "R32", "lattice_lengths_A": [5.96, 5.96, 7.173], "face": "(10-11)", "cells_in_the_ending": 1, "outer_planes_before_relaxing": "NiSe, Ni at 1.1 Å, NiSe at 2.1 Å", "on_the_relaxed_bare_face": "each element's outermost atom lies at a depth of 0.0 Å for Se and 0.3 Å for Ni", "note": "The lattice lengths are the unstrained crystal's, and the bare levels the strained film's.", "bare_work_function_eV": 4.62}, "fit": "3 cells of Ni₃Se₂(10-11) on 10 of BN(0001), with [1-10-1] along [1-100], in 54.2 Å² and 165 atoms; the film is strained by +3.5% and −0.5% in the plane and −1.2% along its normal", "values": {"electron_barrier_eV": 3.21, "hole_barrier_eV": 2.31, "work_of_separation_J_per_m2": 0.36, "shortest_distance_across_A": 3.35, "interface_dipole_eV": 0.35}, "standard_errors": {}, "definitions": {"electron_barrier_eV": "The substrate's conduction edge less the Fermi level.", "hole_barrier_eV": "The Fermi level less the substrate's valence edge.", "work_of_separation_J_per_m2": "The energy to part the interface into two relaxed slabs, with the film still strained.", "shortest_distance_across_A": "The shortest distance between an atom of the substrate and one of the film.", "interface_dipole_eV": "How far joining raises the film's levels against the substrate's, from where a common vacuum level puts them."}, "search": ["the learned potential PET-MAD, with D3's dispersion, relaxed 32 placings, and has a work of separation of 0.37 J/m² for this one", "BN ends, before relaxing and in one cell of its face, in BN, BN at 3.2 Å", "Ni₃Se₂ ends, before relaxing and in one cell of its face, in NiSe, Ni at 1.1 Å, NiSe at 2.1 Å", "Ni₃Se₂ is chiral, and the search may have laid it in either hand"], "other_endings": [], "bonding": "shortest distance across 3.35 Å (Se–N, the film's atom first); contacts within 1.17 times their covalent radii and 0.7 Å of both atoms' shortest: none", "structure": {"cell_A": [[0.0, 4.334, 0.0], [-12.511, 0.0, 0.0], [0.0, 0.0, 44.8]], "symbols": "B N B N B N B N B N B N B N B N B N B N B N B N B N B N B N B N B N B N B N B N B N B N B N B N B N B N B N B N B N B N B N B N B N B N B N B N B N B N B N B N B N B N B N B N B N B N B N B N B N B N B N B N B N B N B N B N B N B N B N B N Se Ni Ni Ni Se Se Ni Ni Ni Se Se Ni Ni Ni Se Se Ni Ni Ni Se Se Ni Ni Ni Se Se Ni Ni Ni Se Se Ni Ni Ni Se Se Ni Ni Ni Se Se Ni Ni Ni Se", "substrate_atoms": 120, "positions_from_the_learned_potential_A": [[-9.99, 1.44, 7.23], [-8.74, 0.72, 7.23], [-8.77, 0.71, 10.55], [-10.02, 1.44, 10.55], [-10.01, 1.44, 13.92], [-8.76, 0.72, 13.92], [-8.76, 0.72, 17.15], [-10.01, 1.44, 17.15], [-10.0, 1.46, 20.51], [-8.75, 0.73, 20.51], [-8.76, 0.74, 23.84], [-10.02, 1.46, 23.82], [-11.24, 3.61, 7.23], [-9.99, 2.89, 7.23], [-10.02, 2.88, 10.55], [-11.27, 3.6, 10.55], [-11.26, 3.61, 13.92], [-10.01, 2.89, 13.92], [-10.01, 2.89, 17.15], [-11.26, 3.61, 17.15], [-11.26, 3.62, 20.51], [-10.0, 2.9, 20.51], [-10.02, 2.91, 23.82], [-11.27, 3.63, 23.79], [-7.49, 1.44, 7.23], [-6.24, 0.72, 7.23], [-6.27, 0.71, 10.55], [-7.52, 1.44, 10.55], [-7.51, 1.44, 13.92], [-6.26, 0.72, 13.92], [-6.26, 0.72, 17.15], [-7.51, 1.44, 17.15], [-7.5, 1.46, 20.51], [-6.25, 0.73, 20.51], [-6.26, 0.74, 23.83], [-7.51, 1.47, 23.84], [-8.74, 3.61, 7.23], [-7.49, 2.89, 7.23], [-7.52, 2.88, 10.55], [-8.77, 3.6, 10.55], [-8.76, 3.61, 13.92], [-7.51, 2.89, 13.92], [-7.51, 2.89, 17.15], [-8.76, 3.61, 17.15], [-8.75, 3.62, 20.51], [-7.5, 2.9, 20.51], [-7.51, 2.91, 23.83], [-8.76, 3.63, 23.83], [-4.99, 1.44, 7.23], [-3.74, 0.72, 7.23], [-3.76, 0.71, 10.55], [-5.01, 1.44, 10.55], [-5.0, 1.44, 13.92], [-3.75, 0.72, 13.92], [-3.75, 0.72, 17.15], [-5.0, 1.44, 17.15], [-5.0, 1.46, 20.51], [-3.75, 0.73, 20.51], [-3.76, 0.74, 23.84], [-5.01, 1.46, 23.85], [-6.24, 3.61, 7.23], [-4.99, 2.89, 7.23], [-5.01, 2.88, 10.55], [-6.27, 3.6, 10.55], [-6.26, 3.61, 13.92], [-5.0, 2.89, 13.92], [-5.0, 2.89, 17.15], [-6.26, 3.61, 17.15], [-6.25, 3.62, 20.51], [-5.0, 2.9, 20.51], [-5.01, 2.91, 23.84], [-6.26, 3.63, 23.8], [-2.49, 1.44, 7.23], [-1.23, 0.72, 7.23], [-1.26, 0.71, 10.55], [-2.51, 1.44, 10.55], [-2.5, 1.44, 13.92], [-1.25, 0.72, 13.92], [-1.25, 0.72, 17.15], [-2.5, 1.44, 17.15], [-2.5, 1.46, 20.51], [-1.25, 0.73, 20.51], [-1.26, 0.74, 23.81], [-2.51, 1.47, 23.82], [-3.74, 3.61, 7.23], [-2.49, 2.89, 7.23], [-2.51, 2.88, 10.55], [-3.76, 3.6, 10.55], [-3.75, 3.61, 13.92], [-2.5, 2.89, 13.92], [-2.5, 2.89, 17.15], [-3.75, 3.61, 17.15], [-3.75, 3.62, 20.51], [-2.5, 2.9, 20.51], [-2.51, 2.91, 23.82], [-3.76, 3.63, 23.84], [-12.49, 1.44, 7.23], [-11.24, 0.72, 7.23], [-11.27, 0.71, 10.55], [-0.01, 1.44, 10.55], [0.0, 1.44, 13.92], [-11.26, 0.72, 13.92], [-11.26, 0.72, 17.15], [0.0, 1.44, 17.15], [-12.51, 1.46, 20.51], [-11.26, 0.73, 20.51], [-11.27, 0.74, 23.82], [-0.01, 1.47, 23.83], [-1.23, 3.61, 7.23], [-12.49, 2.89, 7.23], [-0.01, 2.88, 10.55], [-1.26, 3.6, 10.55], [-1.25, 3.61, 13.92], [0.0, 2.89, 13.92], [0.0, 2.89, 17.15], [-1.25, 3.61, 17.15], [-1.25, 3.62, 20.51], [-12.51, 2.9, 20.51], [-0.01, 2.91, 23.81], [-1.26, 3.63, 23.79], [-0.27, 1.91, 37.57], [-10.72, 0.96, 37.27], [-0.23, 4.09, 36.46], [-9.48, 1.93, 35.37], [-10.63, 4.03, 35.35], [-0.07, 1.97, 33.33], [-10.52, 0.85, 33.33], [-0.11, 4.12, 32.3], [-9.48, 1.94, 31.26], [-10.53, 4.07, 31.24], [-0.03, 2.02, 29.21], [-10.5, 0.85, 29.22], [-0.06, 4.21, 28.13], [-1.25, 2.11, 27.29], [-10.46, 4.25, 27.03], [-8.61, 1.91, 37.57], [-6.55, 0.96, 37.27], [-8.57, 4.09, 36.46], [-5.31, 1.93, 35.37], [-6.46, 4.03, 35.35], [-8.41, 1.97, 33.33], [-6.35, 0.85, 33.33], [-8.45, 4.12, 32.3], [-5.31, 1.94, 31.26], [-6.36, 4.07, 31.23], [-8.37, 2.02, 29.21], [-6.33, 0.85, 29.22], [-8.4, 4.21, 28.12], [-9.6, 2.11, 27.29], [-6.29, 4.25, 27.03], [-4.44, 1.91, 37.57], [-2.38, 0.96, 37.27], [-4.4, 4.09, 36.46], [-1.14, 1.93, 35.37], [-2.29, 4.03, 35.35], [-4.24, 1.97, 33.33], [-2.18, 0.85, 33.33], [-4.28, 4.12, 32.3], [-1.14, 1.94, 31.26], [-2.19, 4.07, 31.24], [-4.2, 2.02, 29.21], [-2.16, 0.85, 29.22], [-4.23, 4.21, 28.12], [-5.41, 2.1, 27.28], [-2.12, 4.25, 27.03]], "relaxed_positions_A": [[-9.99, 1.44, 7.23], [-8.74, 0.72, 7.23], [-8.77, 0.71, 10.55], [-10.02, 1.44, 10.55], [-10.01, 1.44, 13.92], [-8.76, 0.72, 13.92], [-8.76, 0.72, 17.15], [-10.01, 1.44, 17.15], [-10.01, 1.46, 20.47], [-8.76, 0.74, 20.47], [-8.76, 0.76, 23.78], [-10.01, 1.48, 23.77], [-11.24, 3.61, 7.23], [-9.99, 2.89, 7.23], [-10.02, 2.88, 10.55], [-11.27, 3.6, 10.55], [-11.26, 3.61, 13.92], [-10.01, 2.89, 13.92], [-10.01, 2.89, 17.15], [-11.26, 3.61, 17.15], [-11.26, 3.63, 20.47], [-10.01, 2.9, 20.47], [-10.01, 2.93, 23.77], [-11.26, 3.65, 23.76], [-7.49, 1.44, 7.23], [-6.24, 0.72, 7.23], [-6.27, 0.71, 10.55], [-7.52, 1.44, 10.55], [-7.51, 1.44, 13.92], [-6.26, 0.72, 13.92], [-6.26, 0.72, 17.15], [-7.51, 1.44, 17.15], [-7.5, 1.46, 20.47], [-6.25, 0.74, 20.47], [-6.26, 0.76, 23.77], [-7.51, 1.48, 23.78], [-8.74, 3.61, 7.23], [-7.49, 2.89, 7.23], [-7.52, 2.88, 10.55], [-8.77, 3.6, 10.55], [-8.76, 3.61, 13.92], [-7.51, 2.89, 13.92], [-7.51, 2.89, 17.15], [-8.76, 3.61, 17.15], [-8.75, 3.63, 20.47], [-7.5, 2.9, 20.47], [-7.51, 2.92, 23.77], [-8.76, 3.65, 23.77], [-4.99, 1.44, 7.23], [-3.74, 0.72, 7.23], [-3.76, 0.71, 10.55], [-5.01, 1.44, 10.55], [-5.0, 1.44, 13.92], [-3.75, 0.72, 13.92], [-3.75, 0.72, 17.15], [-5.0, 1.44, 17.15], [-5.0, 1.46, 20.47], [-3.75, 0.74, 20.47], [-3.76, 0.76, 23.78], [-5.01, 1.48, 23.79], [-6.24, 3.61, 7.23], [-4.99, 2.89, 7.23], [-5.01, 2.88, 10.55], [-6.27, 3.6, 10.55], [-6.26, 3.61, 13.92], [-5.0, 2.89, 13.92], [-5.0, 2.89, 17.15], [-6.26, 3.61, 17.15], [-6.25, 3.63, 20.47], [-5.0, 2.9, 20.47], [-5.01, 2.93, 23.77], [-6.26, 3.65, 23.75], [-2.49, 1.44, 7.23], [-1.23, 0.72, 7.23], [-1.26, 0.71, 10.55], [-2.51, 1.44, 10.55], [-2.5, 1.44, 13.92], [-1.25, 0.72, 13.92], [-1.25, 0.72, 17.15], [-2.5, 1.44, 17.15], [-2.5, 1.46, 20.47], [-1.25, 0.74, 20.47], [-1.26, 0.76, 23.77], [-2.51, 1.48, 23.76], [-3.74, 3.61, 7.23], [-2.49, 2.89, 7.23], [-2.51, 2.88, 10.55], [-3.76, 3.6, 10.55], [-3.75, 3.61, 13.92], [-2.5, 2.89, 13.92], [-2.5, 2.89, 17.15], [-3.75, 3.61, 17.15], [-3.75, 3.63, 20.47], [-2.5, 2.9, 20.47], [-2.51, 2.92, 23.77], [-3.76, 3.65, 23.78], [-12.49, 1.44, 7.23], [-11.24, 0.72, 7.23], [-11.27, 0.71, 10.55], [-0.01, 1.44, 10.55], [0.0, 1.44, 13.92], [-11.26, 0.72, 13.92], [-11.26, 0.72, 17.15], [0.0, 1.44, 17.15], [-12.51, 1.46, 20.47], [-11.26, 0.74, 20.47], [-11.26, 0.76, 23.77], [-0.0, 1.48, 23.78], [-1.23, 3.61, 7.23], [-12.49, 2.89, 7.23], [-0.01, 2.88, 10.55], [-1.26, 3.6, 10.55], [-1.25, 3.61, 13.92], [0.0, 2.89, 13.92], [0.0, 2.89, 17.15], [-1.25, 3.61, 17.15], [-1.25, 3.63, 20.47], [-12.51, 2.9, 20.47], [-0.0, 2.93, 23.77], [-1.26, 3.65, 23.75], [-0.29, 1.88, 37.59], [-10.74, 0.94, 37.28], [-0.25, 4.06, 36.47], [-9.49, 1.91, 35.39], [-10.64, 4.01, 35.36], [-0.08, 1.95, 33.35], [-10.54, 0.83, 33.34], [-0.13, 4.1, 32.31], [-9.49, 1.92, 31.28], [-10.55, 4.06, 31.25], [-0.02, 2.01, 29.23], [-10.49, 0.86, 29.22], [-0.07, 4.19, 28.15], [-1.21, 2.07, 27.29], [-10.48, 4.22, 27.05], [-8.63, 1.88, 37.59], [-6.56, 0.94, 37.28], [-8.59, 4.06, 36.47], [-5.32, 1.91, 35.39], [-6.47, 4.01, 35.36], [-8.42, 1.95, 33.35], [-6.37, 0.83, 33.34], [-8.47, 4.1, 32.31], [-5.32, 1.92, 31.28], [-6.38, 4.06, 31.25], [-8.36, 2.01, 29.23], [-6.32, 0.86, 29.22], [-8.41, 4.19, 28.15], [-9.56, 2.07, 27.29], [-6.31, 4.22, 27.05], [-4.46, 1.88, 37.59], [-2.39, 0.94, 37.28], [-4.42, 4.06, 36.47], [-1.15, 1.91, 35.39], [-2.3, 4.01, 35.36], [-4.25, 1.95, 33.35], [-2.2, 0.83, 33.34], [-4.3, 4.1, 32.31], [-1.15, 1.92, 31.28], [-2.21, 4.06, 31.25], [-4.19, 2.01, 29.23], [-2.15, 0.86, 29.22], [-4.24, 4.19, 28.15], [-5.38, 2.07, 27.28], [-2.13, 4.22, 27.05]], "largest_force_eV_per_A": 0.015}, "run_times": ["structure search with the learned potential PET-MAD and D3 (165 atoms): 585 s on 16 vCPUs (AMD EPYC).", "r²SCAN+rVV10 potentials and edges of a bulk crystal in our DFT code (4 atoms): 3 s on 16 vCPUs (AMD EPYC).", "HSE06 band edges of a bulk crystal in our DFT code (4 atoms): 4 s on 16 vCPUs (AMD EPYC).", "r²SCAN+rVV10 relaxation of a slab in our DFT code, 3 runs (45 to 165 atoms): 36 to 250 s each on 16 vCPUs (AMD EPYC, Intel Xeon).", "r²SCAN+rVV10 single point of a slab in our DFT code, 3 runs (45 to 165 atoms): 62 to 271 s each on 16 vCPUs (AMD EPYC)."]}